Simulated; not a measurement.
{"material": "amorphous Si₆₈Y₁₉La₁₃ oxynitride with 29% N", "family": "silicate, aluminate and oxynitride glasses", "design": {"Al": 0, "Mg": 0, "Sr": 0, "La": 13, "Y": 19, "Sc": 0, "Ta": 0, "Ti": 0, "nitrogen": 29}, "nominal_atomic_percent": {"Si": 26.08, "Y": 7.29, "La": 4.99, "O": 43.77, "N": 17.88}, "method": "One small cell of this glass, which a learned potential quenched from the melt. r²SCAN in the DFT code relaxed the atoms without spin, in a cell whose volume the potential had set, and HSE06 was run on the result. A gap lies between a cell's highest filled and lowest empty levels at Γ, so tail and defect states count. The formation energy is from the elements' crystals and O₂ and N₂ molecules, with no correction. The quench is many orders of magnitude faster than any real melt's, and the glass has no hydrogen or pores, so a deposited film may be denser or lighter. This composition may crystallise, unmix or lose nitrogen when it is really melted.", "check_against_measurements": "None of these values has been checked against measurements.", "atoms_in_the_cell": {"La": 4, "N": 14, "O": 34, "Si": 20, "Y": 6}, "shows_crystalline_order": false, "formation_energy_ev_per_atom": -2.612, "r2scan_gap_ev": 3.128, "hse06_gap_ev": 4.158, "relaxation": {"converged": true, "steps": 10, "energy_change_ev": -0.189, "largest_force_left_ev_per_angstrom": 0.052}, "structure_from_the_learned_potential": {"cubic_cell_side_angstrom": 10.171, "positions_angstrom": {"La": [[7.749, 8.785, 9.504], [3.048, 3.786, 8.373], [9.865, 4.536, 5.917], [0.35, 9.425, 3.54]], "N": [[1.55, 5.802, 7.195], [1.392, 9.569, 0.505], [8.574, 3.811, 0.279], [4.706, 5.263, 7.127], [5.425, 8.114, 7.102], [5.898, 4.258, 3.484], [1.088, 7.452, 9.464], [7.028, 0.813, 6.151], [1.267, 4.627, 9.674], [1.565, 2.344, 7.004], [0.634, 9.956, 8.07], [3.414, 7.097, 5.297], [0.533, 1.993, 9.722], [6.558, 1.631, 2.577]], "O": [[7.712, 6.554, 0.017], [6.115, 6.537, 5.122], [1.894, 7.808, 2.345], [9.544, 0.092, 5.725], [8.94, 2.47, 4.86], [9.415, 8.543, 1.227], [9.149, 1.971, 7.469], [9.772, 1.016, 1.993], [8.58, 8.295, 4.024], [5.014, 2.241, 5.012], [0.082, 6.338, 1.605], [7.126, 4.332, 6.011], [5.664, 9.303, 3.764], [2.106, 1.552, 1.685], [1.857, 0.751, 4.61], [8.691, 8.349, 7.205], [5.552, 4.366, 0.783], [0.404, 3.571, 1.88], [1.516, 3.487, 4.563], [3.262, 9.072, 8.619], [0.991, 8.265, 5.963], [4.4, 0.513, 6.921], [4.064, 2.613, 2.627], [6.939, 4.504, 8.611], [5.91, 6.651, 2.304], [5.583, 2.748, 7.547], [3.673, 5.597, 2.396], [0.922, 6.104, 4.65], [5.848, 10.027, 8.999], [9.324, 5.583, 8.382], [6.888, 9.234, 1.436], [8.312, 5.257, 3.917], [4.112, 2.154, 10.148], [4.421, 0.126, 1.774]], "Si": [[6.833, 5.138, 4.581], [8.559, 1.405, 6.027], [3.676, 1.568, 1.434], [4.739, 9.412, 7.952], [5.439, 2.606, 3.47], [6.055, 4.342, 7.261], [1.718, 9.035, 9.118], [0.83, 0.933, 0.899], [0.483, 1.524, 8.075], [0.746, 7.812, 1.017], [4.761, 6.767, 6.305], [5.998, 10.161, 2.395], [1.834, 6.8, 5.836], [8.162, 5.164, 9.512], [5.229, 5.172, 2.125], [0.802, 5.946, 8.71], [10.057, 9.101, 6.81], [5.544, 1.513, 6.37], [1.777, 2.127, 5.34], [0.142, 3.589, 0.25]], "Y": [[8.145, 7.07, 2.291], [1.572, 5.186, 2.767], [7.06, 8.746, 5.492], [4.04, 7.76, 3.162], [6.29, 2.64, 10.002], [8.641, 2.815, 2.67]]}}, "structure_relaxed_by_dft": {"cubic_cell_side_angstrom": 10.171, "positions_angstrom": {"La": [[7.693, 8.738, 9.457], [3.006, 3.809, 8.338], [9.871, 4.602, 5.953], [0.366, 9.4, 3.547]], "N": [[1.563, 5.813, 7.196], [1.399, 9.564, 0.505], [8.601, 3.795, 0.281], [4.702, 5.282, 7.141], [5.452, 8.129, 7.153], [5.904, 4.255, 3.486], [1.072, 7.465, 9.455], [7.002, 0.814, 6.099], [1.261, 4.631, 9.654], [1.42, 2.428, 6.989], [0.651, 9.975, 8.056], [3.441, 7.104, 5.303], [0.555, 1.999, 9.743], [6.566, 1.627, 2.61]], "O": [[7.681, 6.511, 10.166], [6.114, 6.555, 5.136], [1.923, 7.811, 2.334], [9.501, 0.066, 5.726], [8.998, 2.462, 4.906], [9.444, 8.532, 1.269], [9.07, 1.896, 7.538], [9.774, 1.0, 1.989], [8.611, 8.277, 4.007], [4.977, 2.237, 5.002], [0.13, 6.307, 1.583], [7.105, 4.343, 6.005], [5.693, 9.262, 3.745], [2.104, 1.516, 1.732], [1.817, 0.795, 4.638], [8.712, 8.33, 7.218], [5.595, 4.329, 0.785], [0.434, 3.564, 1.881], [1.505, 3.553, 4.574], [3.261, 9.072, 8.604], [1.016, 8.274, 5.999], [4.378, 0.514, 6.895], [4.067, 2.638, 2.612], [6.957, 4.451, 8.589], [5.945, 6.623, 2.325], [5.556, 2.748, 7.528], [3.699, 5.588, 2.335], [0.922, 6.145, 4.659], [5.837, 10.107, 8.985], [9.329, 5.562, 8.368], [6.906, 9.278, 1.401], [8.312, 5.278, 3.942], [4.089, 2.141, 10.16], [4.438, 0.138, 1.788]], "Si": [[6.821, 5.159, 4.578], [8.543, 1.39, 6.045], [3.665, 1.561, 1.452], [4.731, 9.447, 7.956], [5.43, 2.614, 3.474], [6.038, 4.336, 7.254], [1.716, 9.049, 9.119], [0.847, 0.92, 0.902], [0.442, 1.524, 8.099], [0.756, 7.808, 1.01], [4.788, 6.79, 6.324], [6.01, 10.156, 2.4], [1.859, 6.82, 5.838], [8.164, 5.131, 9.5], [5.256, 5.158, 2.113], [0.801, 5.962, 8.708], [10.062, 9.104, 6.814], [5.518, 1.508, 6.346], [1.651, 2.169, 5.338], [0.165, 3.596, 0.262]], "Y": [[8.192, 7.039, 2.265], [1.598, 5.202, 2.769], [7.107, 8.739, 5.488], [4.059, 7.745, 3.133], [6.244, 2.582, 9.971], [8.676, 2.782, 2.676]]}}, "run_times": ["a learned potential's quench at 7 K/ps in LAMMPS, 4 melts to a run, 4 runs (399 to 401 atoms): 3,395 to 3,739 s each on 4 vCPUs (AMD EPYC).", "a learned potential's quench of 6 small cells in LAMMPS (78 atoms): 186 s on 4 vCPUs (AMD EPYC).", "r²SCAN relaxation, 6 runs (78 to 81 atoms): 37 to 73 s each on 16 vCPUs (Intel Xeon).", "r²SCAN single point, 6 runs (78 to 81 atoms): 7 to 15 s each on 16 vCPUs (Intel Xeon).", "HSE06 single point, 6 runs (78 to 81 atoms): 17 to 47 s each on 16 vCPUs (Intel Xeon)."]}